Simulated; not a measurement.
{"series": "Paramagnetic pairs with an interstitial O in hexagonal La₂O₃, at the charge +1", "what_changes": "its partner (a small v is a vacancy)", "about": "These values are gathered from the members' own records, and the series may have further members that aren't given here. A pair of members is compared in the methods that have both. The methods disagree on it if two put it in opposite orders, each by more than any stated margin, and it's otherwise too close to tell if one is within that margin. Signs are counted likewise. A percentage is null where the mean size is within the margin. Agreement between methods doesn't show that they're right.", "quantities": [{"quantity": "the principal hyperfine coupling of ¹³⁹La, for the shell and along the axis where it's largest in HSE06, in MHz", "methods_and_checks": ["These are calculated by DFT in VASP, in HSE06, a dielectric-dependent PBE0, r²SCAN and PBEsol, all at HSE06's static structure, with no spin–orbit coupling. Even in the hybrids, a small isotropic part can be off by tens of per cent or more for that reason, as each record's tests on radicals show. Each cell has one k-point. For the same spin density a coupling goes as 1/S. Against measured couplings, HSE06's median error in size was 7% for nuclei other than transition-metal guests' own, which passed our check, and 39% for those, which missed it: d³ and d⁵ ions were too small, and the d⁷ and d⁸ ions of Co, Ni and Cu too large."], "members": [{"member": "Al_La, S = 1/2", "HSE06": 24.1, "DD-PBE0": 25.1, "r²SCAN": 33.6, "PBEsol": 31.1}, {"member": "Y_La, S = 1/2", "note": "never the lowest charge", "HSE06": -15.8, "DD-PBE0": -15.3, "r²SCAN": -14.8, "PBEsol": -10.5}], "agreement": {"margin": 1.0, "all methods": {"on_each_member's_sign": {"agree": 2, "disagree": 0}, "on_each_pair's_order": {"agree": 1, "disagree": 0}}, "DD-PBE0 against HSE06": {"on_each_member's_sign": {"agree": 2, "disagree": 0}, "on_each_pair's_order": {"agree": 1, "disagree": 0}, "mean_difference": 0.75, "mean_absolute_difference_as_percent_of_the_mean_size": 3.8, "mean_absolute_difference_in_changes_between_members_as_percent_of_their_mean_size": 1.3}, "r²SCAN against HSE06": {"on_each_member's_sign": {"agree": 2, "disagree": 0}, "on_each_pair's_order": {"agree": 1, "disagree": 0}, "mean_difference": 5.25, "mean_absolute_difference_as_percent_of_the_mean_size": 26.3, "mean_absolute_difference_in_changes_between_members_as_percent_of_their_mean_size": 21.3}, "PBEsol against HSE06": {"on_each_member's_sign": {"agree": 2, "disagree": 0}, "on_each_pair's_order": {"agree": 1, "disagree": 0}, "mean_difference": 6.15, "mean_absolute_difference_as_percent_of_the_mean_size": 30.8, "mean_absolute_difference_in_changes_between_members_as_percent_of_their_mean_size": 4.3}}}, {"quantity": "the principal hyperfine coupling of ¹⁷O, for the shell and along the axis where it's largest in HSE06, in MHz", "methods_and_checks": ["These are calculated by DFT in VASP, in HSE06, a dielectric-dependent PBE0, r²SCAN and PBEsol, all at HSE06's static structure, with no spin–orbit coupling. Even in the hybrids, a small isotropic part can be off by tens of per cent or more for that reason, as each record's tests on radicals show. Each cell has one k-point. For the same spin density a coupling goes as 1/S. Against measured couplings, HSE06's median error in size was 7% for nuclei other than transition-metal guests' own, which passed our check, and 39% for those, which missed it: d³ and d⁵ ions were too small, and the d⁷ and d⁸ ions of Co, Ni and Cu too large."], "members": [{"member": "Al_La, S = 1/2", "HSE06": -249.0, "DD-PBE0": -244.0, "r²SCAN": -259.0, "PBEsol": -186.0}, {"member": "Y_La, S = 1/2", "note": "never the lowest charge", "HSE06": -207.0, "DD-PBE0": -202.0, "r²SCAN": -203.0, "PBEsol": -144.0}], "agreement": {"margin": 1.0, "all methods": {"on_each_member's_sign": {"agree": 2, "disagree": 0}, "on_each_pair's_order": {"agree": 1, "disagree": 0}}, "DD-PBE0 against HSE06": {"on_each_member's_sign": {"agree": 2, "disagree": 0}, "on_each_pair's_order": {"agree": 1, "disagree": 0}, "mean_difference": 5.0, "mean_absolute_difference_as_percent_of_the_mean_size": 2.2, "mean_absolute_difference_in_changes_between_members_as_percent_of_their_mean_size": 0.0}, "r²SCAN against HSE06": {"on_each_member's_sign": {"agree": 2, "disagree": 0}, "on_each_pair's_order": {"agree": 1, "disagree": 0}, "mean_difference": -3.0, "mean_absolute_difference_as_percent_of_the_mean_size": 3.1, "mean_absolute_difference_in_changes_between_members_as_percent_of_their_mean_size": 33.3}, "PBEsol against HSE06": {"on_each_member's_sign": {"agree": 2, "disagree": 0}, "on_each_pair's_order": {"agree": 1, "disagree": 0}, "mean_difference": 63.0, "mean_absolute_difference_as_percent_of_the_mean_size": 27.6, "mean_absolute_difference_in_changes_between_members_as_percent_of_their_mean_size": 0.0}}}]}